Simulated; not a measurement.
{"title": "Diffusion of He through Al, as an interstitial", "series": ["He in elemental metals, between the sites", "Light impurities in Al, between the sites"], "method": "Plane-wave PAW DFT in VASP 6.6.1, in a neutral periodic cell of the ideal crystal, of fixed size, with no spin–orbit coupling. The supercells have no spin, though PBEsol tested the guest's main structures for a moment. The learned potentials PET-MAD-S 1.6 and PET-OMAD-S 1.0 proposed structures and shaped the optimiser's steps, and give none of the values. r²SCAN relaxed them with quicker settings: a coarse 2×2×2 k-mesh, a smearing of 0.2 eV, a cutoff of 400 eV, and softer PAW datasets, some with fewer semicore shells. Those also gave the guest's force constants, by central differences with the host held still. Its final energies are single points at 500 eV, with the recommended or harder datasets, on a 5×5×5 mesh in the coarse mesh's density (Harris's energy), extrapolated from a smearing of 0.1 eV to none. For those each structure was given any symmetry that it had within 0.1 Å, and stretched to those datasets' lattice, which was relaxed at 800 eV. r²SCAN+rVV10, PBEsol and RPBE gave single points at those structures on the coarse mesh, stretched to each one's own lattice (for r²SCAN+rVV10 only to first order, by the pressure), and take r²SCAN's correction for the mesh and its force constants. Each relaxed its own gases and elements.", "search": "Between them the potentials found 6 forms and tried 45 paths. r²SCAN's runs on those that could matter numbered 11 for single points, 3 for relaxations and 9 for searches for saddles. Each new saddle that converged was followed down to its ends. Twenty random cases were searched again, harder and from another seed but with the same potentials. They gave no path that was over 0.02 eV (1%) lower. The guest may push out a host atom that stays near, but the crystal has no other defect. In a real film, grain boundaries are often much faster than the lattice.", "definitions": "A migration barrier is the highest saddle of the lowest path found on which the guest can travel without end in those directions, over its lowest form. Directions are on the conventional cell's three axes. The diffusivity is a lone interstitial's, from harmonic transition-state theory for each hop found, summed over the crystal's network of them. It counts only the guest's own vibrations, and leaves out the host's, tunnelling, recrossing, expansion, melting and changes of phase. The theory fails where a barrier is under a few kT, and an error of 0.1 eV is 0.75 decades at 400 °C. The activation energy and D₀ are those of the tangent to ln D against 1/kT. The permeability is the interstitials' steady flux times a film's thickness, with 1 bar of each named gas on one side and no guest on the other. It assumes a dilute solution, surfaces in equilibrium with the gases, and that no compound of the guest forms, so under a reactive gas it's only a coefficient, to be scaled down to the guest's real activity. A relaxation volume is the defect's swelling of the crystal at a fixed shape: the rise in the cell's pressure times its volume, over the bulk modulus for an even scaling of the perfect crystal. A free crystal's can differ much where the crystal is anisotropic or its atoms shift under pressure, and a small one even in sign. The strain energy is roughly what the even swelling would release, and hasn't been taken off.", "known_errors": "We found no sound measurement for this sort of guest and host, so these values are unchecked. In tests, a still finer mesh moved barriers by up to 0.04 eV (3%) in eight cases, harder datasets at 600 eV by up to 0.01 eV (1%) in six, and a self-consistent density by as much in five. The fine mesh's own correction can be 0.2 eV (about 10%), so the path that the coarse one chose may not be quite the lowest. The cell's size wasn't tested. Relaxation volumes come from the coarse mesh, and were up to 12% off for five interstitials, and probably about 20% for copper's vacancy, though one doubtful test gave 50%. A hop that seemed to lie well under the highest had only one single point, which can miss its top.", "doubts": ["Some of these results are doubtful; see the notes after them."], "host": {"name": "Al", "structure": "face-centred cubic", "space_group": "Fm-3m (225)", "r²SCAN lattice constants, Å": [3.986, 3.986, 3.986], "r²SCAN bulk modulus, under a uniform stretch with no relaxation, GPa": 94, "supercell": "108 sites, about 12 Å or more from their images"}, "traps": "In r²SCAN, a vacancy binds this guest by 2.70 eV. With vacancies in equilibrium, r²SCAN has only about 10^-14 of the guests as interstitials at 400 °C. So a measured diffusivity would be that much lower, unless the guest moves faster with vacancies, which wasn't calculated. Such traps lower the effective diffusivity, but not the steady permeation by interstitials.", "values": {"migration barrier in all three dimensions, eV": {"static": {"r²SCAN": 0.14, "r²SCAN+rVV10": 0.15, "PBEsol": 0.17, "RPBE": 0.11}, "with zero-point energies": {"r²SCAN": 0.1, "r²SCAN+rVV10": 0.11, "PBEsol": 0.13, "RPBE": 0.07}}, "agreement": "r²SCAN, r²SCAN+rVV10, PBEsol and RPBE put the lowest static barrier from 0.11 to 0.17 eV, a spread of 43% of r²SCAN's value.", "diffusivity": {"log₁₀ D, with D in m²/s": {"100 °C": {"r²SCAN": -7.7, "r²SCAN+rVV10": -7.8, "PBEsol": -8.1, "RPBE": -7.4}, "400 °C": {"r²SCAN": -7.2, "r²SCAN+rVV10": -7.2, "PBEsol": -7.2, "RPBE": -7.0}, "800 °C": {"r²SCAN": -6.9, "r²SCAN+rVV10": -6.9, "PBEsol": -6.9, "RPBE": -6.9}}, "activation energy at 400 °C, eV": {"r²SCAN": 0.09, "r²SCAN+rVV10": 0.1, "PBEsol": 0.13, "RPBE": 0.06}, "log₁₀ D₀ at 400 °C, with D₀ in m²/s": {"r²SCAN": -6.5, "r²SCAN+rVV10": -6.5, "PBEsol": -6.3, "RPBE": -6.6}}, "log₁₀ of the permeability, in atoms m⁻¹ s⁻¹": {"under He": {"100 °C": {"r²SCAN": -37.2, "r²SCAN+rVV10": -37.0, "PBEsol": -31.4, "RPBE": -34.0}, "400 °C": {"r²SCAN": -13.1, "r²SCAN+rVV10": -13.0, "PBEsol": -9.9, "RPBE": -11.3}, "800 °C": {"r²SCAN": -1.9, "r²SCAN+rVV10": -1.9, "PBEsol": 0.1, "RPBE": -0.8}}}}, "the lowest form, in r²SCAN": {"form": "The guest lies 1.99 Å from the nearest site, which is one of Al.", "guest's nearest atoms' distances, Å": {"Al": [2.19, 2.19, 2.19, 2.19, 2.19, 2.19]}, "guest's Bader charge, e": -0.27, "guest's Bader volume, Å³": 5.0, "quanta of the guest's vibrations, meV": [55, 55, 55], "relaxation volume, Å³": 10.6, "strain energy of the fixed cell, eV": 0.02, "atoms around the guest (x y z from it, Å)": "Al 0.00 -2.19 0.00; Al -2.19 0.00 0.00; Al 0.00 0.00 -2.19; Al 0.00 0.00 2.19; Al 2.19 0.00 0.00; Al 0.00 2.19 0.00; Al -1.98 -1.98 -1.98; Al -1.98 -1.98 1.98; Al 1.98 -1.98 -1.98; Al 1.98 -1.98 1.98; Al -1.98 1.98 -1.98; Al -1.98 1.98 1.98; Al 1.98 1.98 -1.98; Al 1.98 1.98 1.98"}, "the highest saddle for travel in all three dimensions, in r²SCAN": {"on a hop in which": "the guest moves 1.73 Å", "form": "The guest lies 1.63 Å from the nearest site, which is one of Al.", "guest's nearest atoms' distances, Å": {"Al": [2.04, 2.04, 2.04, 2.52]}, "guest's Bader charge, e": -0.22, "guest's Bader volume, Å³": 5.3, "quanta of the guest's vibrations across the path, meV": [47, 47], "relaxation volume, Å³": 13.2, "strain energy of the fixed cell, eV": 0.03, "atoms around the guest (x y z from it, Å)": "Al -0.79 -0.79 -1.70; Al 1.70 -0.79 0.79; Al -0.79 1.70 0.79; Al 1.45 1.45 -1.45; Al -0.60 -2.60 0.60; Al -2.60 -0.60 0.60; Al -0.60 -0.60 2.60; Al 1.36 -2.59 -1.36; Al -2.59 1.36 -1.36; Al 1.36 1.36 2.59"}, "path": {"about": "These hops can be repeated without end, with any steps between forms that differ by under 0.35 Å, which are taken to have no barrier and aren't listed. Energies here are r²SCAN's with the quicker settings, which can be 0.1 eV or more off, over form A, which is the lowest. A form with no energy wasn't fully relaxed in DFT, and its shape may be a learned potential's.", "forms": {"A": {"energy, eV": 0.0, "form": "The guest lies 1.99 Å from the nearest site, which is one of Al.", "guest's nearest atoms' distances, Å": {"Al": [2.19, 2.19, 2.19, 2.19, 2.19, 2.19]}}, "B": {"energy, eV": 0.11, "form": "The guest lies 1.72 Å from the nearest site, which is one of Al.", "guest's nearest atoms' distances, Å": {"Al": [2.13, 2.13, 2.13, 2.13]}}}, "hops": [{"from": "A", "to": "B", "in which": "the guest moves 1.73 Å", "top, eV": 0.16}, {"from": "B", "to": "A", "in which": "the guest moves 1.73 Å", "top, eV": 0.16}]}, "notes_on_the_results": {"doubts": ["With zero-point energies the barrier is under 2 kT at 400 °C, so the diffusivities are only rough."]}, "run_times": ["a perfect crystal, relaxed in r²SCAN in VASP, 3 runs (1 atoms): 31 to 73 s each on 32 vCPUs (AMD EPYC, Intel Xeon).", "a perfect crystal, relaxed in PBEsol in VASP, 2 runs (1 atoms): 27 to 30 s each on 32 vCPUs (AMD EPYC).", "a perfect crystal, relaxed in RPBE in VASP, 2 runs (1 atoms): 27 s each on 32 vCPUs (AMD EPYC).", "a perfect crystal, relaxed in r²SCAN+rVV10 in VASP, 2 runs (1 atoms): 52 to 121 s each on 32 vCPUs (AMD EPYC, Intel Xeon).", "a reference gas, relaxed in r²SCAN in VASP, with its vibrations (1 atoms): 48 s on 16 vCPUs (AMD EPYC).", "a reference gas, relaxed in PBEsol in VASP, with its vibrations (1 atoms): 33 s on 16 vCPUs (AMD EPYC).", "a reference gas, relaxed in RPBE in VASP, with its vibrations (1 atoms): 43 s on 16 vCPUs (AMD EPYC).", "a reference gas, relaxed in r²SCAN+rVV10 in VASP, with its vibrations (1 atoms): 65 s on 16 vCPUs (AMD EPYC).", "single points in r²SCAN and r²SCAN+rVV10 in VASP, with Bader charges by critic2, and r²SCAN's levels on the fine mesh, 4 runs (108 to 109 atoms): 731 to 1,035 s each on 32 vCPUs (AMD EPYC, Intel Xeon).", "a PBEsol single point in VASP, on the coarse mesh, 4 runs (108 to 109 atoms): 194 to 238 s each on 16 vCPUs (AMD EPYC, Intel Xeon).", "a RPBE single point in VASP, on the coarse mesh, 4 runs (108 to 109 atoms): 182 to 218 s each on 16 vCPUs (AMD EPYC, Intel Xeon).", "a search for forms and paths with the learned potential PET-MAD-S 1.6, which only proposes structures (109 atoms): 287 s on 8 vCPUs (AMD EPYC).", "a search for forms and paths with the learned potential PET-OMAD-S 1.0, which only proposes structures (109 atoms): 152 s on 8 vCPUs (Intel Xeon).", "the choice of the next runs, with any further paths from the learned potential PET-MAD-S 1.6, 9 runs: 2 to 58 s each on 4 vCPUs (AMD EPYC, Intel Xeon).", "a r²SCAN single point in VASP, to screen a proposed structure, 11 runs (109 atoms): 159 to 344 s each on 16 vCPUs (AMD EPYC, Intel Xeon).", "a r²SCAN relaxation in VASP, with the guest's force constants, 3 runs (109 atoms): 533 to 1,029 s each on 32 vCPUs (AMD EPYC, Intel Xeon).", "a r²SCAN search for a saddle in VASP, with the guest's force constants and a descent to its ends, 8 runs (109 atoms): 518 to 2,167 s each on 32 vCPUs (AMD EPYC, Intel Xeon).", "a r²SCAN search for a saddle in VASP, from an elastic band, with the guest's force constants and a descent to its ends (109 atoms): 992 s on 32 vCPUs (AMD EPYC).", "PBEsol single points in VASP, with and without spin, 2 runs (109 atoms): 421 to 812 s each on 16 vCPUs (AMD EPYC)."]}